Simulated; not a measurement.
{"formula": "Y3Ga5HfO14", "space_group": "P321", "property": "effective masses", "method": {"name": "r²SCAN without spin–orbit coupling or phonons, as the bare bands' conductivity masses, averaged over each edge's carriers at 300 K", "program": "The DFT code and BoltzTraP2 26.3.1", "known_error": "We have no test on bands as narrow as its holes', whose masses depend strongly on the functional, and whose real carriers often hop as small polarons, while in our tests the electrons' masses of 12 semiconductors were 8% off HSE06's."}, "notes": ["A carrier's mass is the harmonic mean over directions.", "The distance to the next band is the least at one k-point, among the states within 0.1 eV of the edge.", "Coordinates of k are in the reciprocal axes of the conventional cell.", "The remaining notes are on the crystal's structure and ground state.", "The gap in r²SCAN is typically 20 to 30% too narrow, by our tests."], "values": {"electron_mass_mₑ": 0.42, "electron_masses_by_direction_mₑ": {"in the ab plane": 0.46, "along c": 0.35}, "electron_density_of_states_mass_mₑ": 0.41, "effective_density_of_conduction_states_at_300_K_per_cm3": 6.6e+18, "conduction_bottom_at": "Γ", "distance_to_the_next_conduction_band_eV": 1.43, "hole_mass_mₑ": 4.5, "hole_masses_by_direction_mₑ": {"in the ab plane": 44, "along c": 1.6}, "hole_density_of_states_mass_mₑ": 11, "effective_density_of_valence_states_at_300_K_per_cm3": 9.3e+20, "valence_top_at": "near k = (0.3, 0, 0)", "distance_to_the_next_valence_band_eV": 0.0}, "structure": {"cell": {"a": 8.01, "c": 5.091}, "sites": [["Y", "3e", 0.4253, 0, 0], ["Ga", "2d", "1/3", "2/3", 0.4642], ["Ga", "3f", 0.7537, 0, 0.5], ["Hf", "1a", 0, 0, 0], ["O", "2d", "1/3", "2/3", 0.8186], ["O", "6g", 0.0721, 0.232, 0.7521], ["O", "6g", 0.1338, 0.6718, 0.2874]], "relaxed_in": "r²SCAN", "starting_structure": "a guess, made by putting other elements into another crystal's structure, and relaxing or resizing it with learned potentials"}, "ground_state": {"method": "r²SCAN", "program": "dft", "energy_above_hull_meV_per_atom": 75, "magnetic_order": "none"}, "run_times": {"this_property": ["r²SCAN single point with band energies, 5 runs (23 atoms, 36 k-points): from 11 s (bands at 31 k-points) to 59 s (bands at 320 k-points) on 16 vCPUs (AMD EPYC), summing to 2.9 min.", "r²SCAN single point with band energies (23 atoms, 36 k-points, bands at 1 k-point): 14 s on 4 vCPUs (AMD EPYC).", "BoltzTraP2, band interpolation and Boltzmann transport (23 atoms, 8 bands, 283 irreducible k-points): 5 s on 4 vCPUs (AMD EPYC).", "Together these used 48 vCPU-minutes."]}}